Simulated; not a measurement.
{"material": "Cmc2₁ Si₂N₂O(110) on F-43m GaP(110)", "family": "junctions of semiconductors and insulators", "design": {"substrate": "GaP", "film": "Si2N2O", "fit": 1}, "method": "One abrupt interface between two stoichiometric slabs in vacuum, at 0 K, with the film strained to the substrate. Indices are on the axes of each space group's standard setting. Each crystal was relaxed beforehand in r²SCAN+rVV10 in VASP. The learned potential PET-MAD ranked its faces and endings, and with D3 chose the arrangement, and but for magnetic metals and some other magnets set the film's thinning and inner displacements and each slab's far face, which DFT holds as they are. r²SCAN+rVV10 in our DFT code (PAW, 480 eV, dipole correction) relaxed up to 6 Å on each side of the interface, and the same atoms of each slab alone, for up to three pairs of endings. The values are those of the pair with the highest work of separation less the cost of its two cuts, which is the potential's less what the bare slabs gain in DFT. Band edges are those of the unstrained bulk crystals in HSE06, plus any spin–orbit shift from r²SCAN in VASP, lined up by the atoms' potentials in each slab's middle, and followed to the interface along any field there.", "check_against_measurements": {"summary": "The valence offsets were compared with published measurements on 103 pairs, whatever face was measured, and the conduction offsets on 40, many of them derived from measured gaps. They were 0.91 and 0.93 eV off (root mean square). Half of the valence offsets were within 0.38 eV, but 19 missed by over 1 eV, and the worst by 3.9 eV. Sorted afterwards, those with a face that is said to be made neutral by a partly filled plane, or with a warning of a field, did no better than predicting no change, and those with a gap of over 6 eV were about 1.2 eV off. The work and the dipole are unchecked. About a fifth of the library was added after this comparison: most of its magnets, ordered alloys and semimetals, every crystal of over 24 atoms, and those with Pr, Nd or a noble gas.", "properties": {"valence offset": {"bar": "missed, with a mean error in a change of 0.92 eV, against a bar of 0.35 and 1.76 for predicting no change", "least_change_taken_as_resolved": "0.95 eV"}, "conduction offset": {"bar": "missed, with a mean error in a change of 0.70 eV, against a bar of 0.35 and 1.42 for predicting no change", "least_change_taken_as_resolved": "0.95 eV"}}}, "known_limit": "Our DFT code often warns that a k-mesh, which is shifted off Γ, lacks the crystal's symmetry. For 107 bulk crystals with that warning, the HSE06 gaps were within 0.1 eV of VASP's. Its effect on the slabs is untested.", "warnings": ["Nothing tests how far the two crystals would react in time, or whether this interface could be grown. Other faces, endings or oxygen contents can give very different values."], "substrate": {"formula": "GaP", "space_group": "F-43m", "lattice_lengths_A": [5.434, 5.434, 5.434], "face": "(110)", "cells_in_the_ending": 1, "outer_planes_before_relaxing": "GaP, GaP at 1.9 Å", "on_the_relaxed_bare_face": "each element's outermost atom lies at a depth of 0.0 Å for P and 0.6 Å for Ga", "hse06_gap_eV": 2.21, "r2scan_rvv10_gap_without_spin_orbit_coupling_eV": 1.79, "spin_orbit_coupling_included": true, "bare_ionisation_energy_eV": 5.75, "bare_electron_affinity_eV": 3.53}, "film": {"formula": "Si2N2O", "space_group": "Cmc2_1", "lattice_lengths_A": [8.874, 5.489, 4.849], "face": "(110)", "cells_in_the_ending": 1, "outer_planes_before_relaxing": "SiN, O at 0.6 Å, N at 1.2 Å, Si₂ at 1.6 Å", "on_the_relaxed_bare_face": "each element's outermost atom lies at a depth of 0.0 Å for N, 0.4 Å for Si and 0.6 Å for O", "note": "The lattice lengths are the unstrained crystal's, and the bare levels the strained film's.", "hse06_gap_eV": 6.65, "r2scan_rvv10_gap_without_spin_orbit_coupling_eV": 5.54, "spin_orbit_coupling_included": false, "bare_ionisation_energy_eV": 7.94, "bare_electron_affinity_eV": 1.29}, "fit": "4 cells of Si₂N₂O(110) on 5 of GaP(110), with [1-10] along [001], in 104.4 Å² and 260 atoms; the film is strained by +4.2% and −0.9% in the plane and −1.6% along its normal", "values": {"valence_offset_eV": -1.96, "conduction_offset_eV": 2.48, "work_of_separation_J_per_m2": 0.95, "shortest_distance_across_A": 1.76, "interface_dipole_eV": 0.23, "alignment": "straddling (type I), with the lower conduction edge in GaP and the higher valence edge in GaP"}, "standard_errors": {}, "definitions": {"valence_offset_eV": "The film's valence edge less the substrate's.", "conduction_offset_eV": "The film's conduction edge less the substrate's.", "work_of_separation_J_per_m2": "The energy to part the interface into two relaxed slabs, with the film still strained.", "shortest_distance_across_A": "The shortest distance between an atom of the substrate and one of the film.", "interface_dipole_eV": "How far joining raises the film's levels against the substrate's, from where a common vacuum level puts them."}, "search": ["the learned potential PET-MAD, with D3's dispersion, relaxed 32 placings, and has a work of separation of 0.95 J/m² for this one", "GaP ends, before relaxing and in one cell of its face, in GaP, GaP at 1.9 Å", "Si₂N₂O ends, before relaxing and in one cell of its face, in SiN, O at 0.6 Å, N at 1.2 Å, Si₂ at 1.6 Å"], "other_endings": [], "bonding": "shortest distance across 1.76 Å (N–P, the film's atom first); contacts within 1.17 times their covalent radii and 0.7 Å of both atoms' shortest: N–P 1.0 per nm² at 1.76 Å, N–Ga 2.9 per nm² at 1.95–1.99 Å, Si–P 3.8 per nm² at 2.22–2.35 Å", "structure": {"cell_A": [[0.0, 5.434, 0.0], [-19.214, 0.0, 0.0], [0.0, 0.0, 50.4]], "symbols": "Ga P Ga P Ga P Ga P Ga P Ga P Ga P Ga P Ga P Ga P Ga P Ga P Ga P Ga P Ga P Ga P Ga P Ga P Ga P Ga P Ga P Ga P Ga P Ga P Ga P Ga P Ga P Ga P Ga P Ga P Ga P Ga P Ga P Ga P Ga P Ga P Ga P Ga P Ga P Ga P Ga P Ga P Ga P Ga P Ga P Ga P Ga P Ga P Ga P Ga P N Si O N Si Si N O Si N N Si O N Si Si N O Si N N Si O N Si Si N O Si N N Si O N Si Si N O Si N N Si O N Si Si N O Si N N Si O N Si Si N O Si N N Si O N Si Si N O Si N N Si O N Si Si N O Si N N Si O N Si Si N O Si N N Si O N Si Si N O Si N N Si O N Si Si N O Si N N Si O N Si Si N O Si N N Si O N Si Si N O Si N N Si O N Si Si N O Si N N Si O N Si Si N O Si N N Si O N Si Si N O Si N", "substrate_atoms": 100, "positions_from_the_learned_potential_A": [[-13.46, 2.34, 7.69], [-15.38, 1.2, 7.09], [-15.37, 0.0, 9.14], [-13.45, 4.08, 9.22], [-13.45, 2.7, 11.15], [-15.37, 1.34, 11.11], [-15.37, 0.0, 13.05], [-13.45, 4.08, 13.05], [-13.45, 2.72, 14.97], [-15.37, 1.36, 14.97], [-15.37, 0.0, 16.89], [-13.45, 4.08, 16.89], [-13.45, 2.72, 18.81], [-15.37, 1.36, 18.81], [-15.38, 5.4, 20.81], [-13.43, 4.02, 20.82], [-13.38, 2.57, 22.74], [-15.37, 1.29, 22.85], [-15.37, 5.11, 24.64], [-13.23, 4.1, 24.49], [-9.61, 2.34, 7.69], [-11.53, 1.2, 7.09], [-11.53, 0.0, 9.14], [-9.61, 4.08, 9.22], [-9.61, 2.7, 11.15], [-11.53, 1.34, 11.11], [-11.53, 0.0, 13.05], [-9.61, 4.08, 13.05], [-9.61, 2.72, 14.97], [-11.53, 1.36, 14.97], [-11.53, 0.0, 16.89], [-9.61, 4.08, 16.89], [-9.61, 2.72, 18.81], [-11.53, 1.36, 18.81], [-11.55, 0.03, 20.78], [-9.63, 4.14, 20.71], [-9.57, 2.69, 22.52], [-11.38, 1.29, 22.83], [-11.07, 5.1, 24.6], [-9.0, 3.99, 24.45], [-5.77, 2.34, 7.69], [-7.69, 1.2, 7.09], [-7.69, 0.0, 9.14], [-5.77, 4.08, 9.22], [-5.76, 2.7, 11.15], [-7.69, 1.34, 11.11], [-7.69, 0.0, 13.05], [-5.76, 4.08, 13.05], [-5.76, 2.72, 14.97], [-7.69, 1.36, 14.97], [-7.69, 0.0, 16.89], [-5.76, 4.08, 16.89], [-5.76, 2.72, 18.81], [-7.69, 1.36, 18.81], [-7.66, 5.41, 20.62], [-5.76, 4.11, 20.7], [-5.65, 2.96, 22.72], [-7.56, 1.64, 22.29], [-7.51, 0.07, 23.8], [-5.65, 4.58, 24.66], [-1.93, 2.34, 7.69], [-3.85, 1.2, 7.09], [-3.84, 0.0, 9.14], [-1.92, 4.08, 9.22], [-1.92, 2.7, 11.15], [-3.84, 1.34, 11.11], [-3.84, 0.0, 13.05], [-1.92, 4.08, 13.05], [-1.92, 2.72, 14.97], [-3.84, 1.36, 14.97], [-3.84, 0.0, 16.89], [-1.92, 4.08, 16.89], [-1.92, 2.72, 18.81], [-3.84, 1.36, 18.81], [-3.85, 5.4, 20.63], [-1.91, 4.11, 20.67], [-1.98, 2.62, 22.43], [-3.96, 1.44, 22.42], [-3.8, 0.56, 24.51], [-2.58, 4.03, 24.21], [-17.3, 2.34, 7.69], [-0.01, 1.2, 7.09], [-0.0, 0.0, 9.14], [-17.29, 4.08, 9.22], [-17.29, 2.7, 11.15], [-0.0, 1.34, 11.11], [0.0, 0.0, 13.05], [-17.29, 4.08, 13.05], [-17.29, 2.72, 14.97], [0.0, 1.36, 14.97], [0.0, 0.0, 16.89], [-17.29, 4.08, 16.89], [-17.29, 2.72, 18.81], [0.0, 1.36, 18.81], [-19.2, 0.01, 20.78], [-17.3, 4.01, 20.8], [-17.4, 2.53, 22.7], [-0.15, 1.24, 22.82], [-0.49, 4.91, 24.63], [-17.55, 4.1, 24.41], [-8.39, 5.4, 43.31], [-9.87, 0.36, 42.86], [-10.42, 1.87, 42.75], [-10.8, 4.57, 42.16], [-12.49, 4.82, 41.91], [-10.06, 3.08, 41.67], [-8.38, 3.29, 41.36], [-7.86, 0.56, 40.74], [-12.46, 2.12, 40.28], [-10.79, 2.55, 40.2], [-8.39, 2.29, 38.73], [-10.05, 2.69, 38.66], [-10.27, 4.23, 38.14], [-10.79, 1.52, 37.61], [-12.45, 1.77, 37.27], [-10.06, 0.03, 37.09], [-8.39, 0.28, 36.74], [-7.87, 3.0, 36.21], [-12.46, 4.54, 35.69], [-10.8, 4.97, 35.61], [-8.4, 4.69, 34.15], [-10.05, 5.12, 34.07], [-10.27, 1.22, 33.54], [-10.79, 3.95, 33.01], [-12.45, 4.19, 32.67], [-10.06, 2.46, 32.49], [-8.39, 2.71, 32.15], [-7.87, 5.43, 31.62], [-12.45, 1.54, 31.12], [-10.79, 1.96, 31.02], [-8.39, 1.62, 29.53], [-10.06, 2.07, 29.47], [-10.3, 3.58, 28.9], [-10.81, 0.89, 28.46], [-12.48, 1.12, 28.15], [-10.15, 4.84, 27.87], [-8.46, 5.03, 27.52], [-7.97, 2.26, 26.98], [-12.58, 3.87, 26.62], [-11.0, 4.46, 26.45], [-13.19, 5.4, 43.31], [-14.67, 0.36, 42.86], [-15.22, 1.87, 42.75], [-15.6, 4.57, 42.16], [-17.29, 4.82, 41.91], [-14.86, 3.08, 41.67], [-13.19, 3.29, 41.36], [-12.67, 0.56, 40.74], [-17.26, 2.12, 40.28], [-15.6, 2.55, 40.2], [-13.19, 2.29, 38.73], [-14.85, 2.69, 38.66], [-15.08, 4.23, 38.14], [-15.59, 1.52, 37.61], [-17.26, 1.77, 37.27], [-14.86, 0.03, 37.09], [-13.19, 0.28, 36.74], [-12.67, 3.0, 36.21], [-17.26, 4.54, 35.69], [-15.6, 4.97, 35.61], [-13.2, 4.69, 34.15], [-14.86, 5.12, 34.07], [-15.08, 1.22, 33.54], [-15.59, 3.95, 33.01], [-17.26, 4.19, 32.67], [-14.86, 2.46, 32.49], [-13.19, 2.71, 32.15], [-12.67, 5.43, 31.62], [-17.26, 1.53, 31.12], [-15.61, 1.96, 31.04], [-13.2, 1.7, 29.59], [-14.86, 2.13, 29.51], [-15.15, 3.65, 28.99], [-15.58, 0.95, 28.48], [-17.24, 1.16, 28.14], [-14.9, 4.89, 27.97], [-13.23, 5.07, 27.69], [-12.75, 2.32, 27.06], [-17.18, 3.91, 26.59], [-15.59, 4.48, 26.48], [-17.99, 5.4, 43.31], [-0.26, 0.36, 42.86], [-0.81, 1.87, 42.75], [-1.19, 4.57, 42.16], [-2.88, 4.82, 41.91], [-0.45, 3.08, 41.67], [-17.99, 3.29, 41.36], [-17.47, 0.56, 40.74], [-2.85, 2.12, 40.28], [-1.19, 2.55, 40.2], [-18.0, 2.29, 38.73], [-0.44, 2.69, 38.66], [-0.67, 4.23, 38.14], [-1.18, 1.52, 37.61], [-2.85, 1.77, 37.27], [-0.45, 0.03, 37.09], [-17.99, 0.28, 36.74], [-17.48, 3.0, 36.21], [-2.85, 4.54, 35.69], [-1.19, 4.97, 35.61], [-18.0, 4.69, 34.15], [-0.45, 5.12, 34.07], [-0.67, 1.22, 33.54], [-1.18, 3.95, 33.01], [-2.85, 4.19, 32.67], [-0.45, 2.46, 32.49], [-17.99, 2.71, 32.15], [-17.48, 5.43, 31.62], [-2.86, 1.53, 31.09], [-1.21, 1.96, 31.03], [-18.01, 1.67, 29.58], [-0.45, 2.09, 29.5], [-0.67, 3.63, 29.0], [-1.17, 0.89, 28.47], [-2.82, 1.09, 28.04], [-0.38, 4.87, 27.97], [-17.93, 5.1, 27.64], [-17.46, 2.38, 27.07], [-2.6, 3.86, 26.46], [-1.01, 4.44, 26.48], [-3.58, 5.4, 43.31], [-5.07, 0.36, 42.86], [-5.62, 1.87, 42.75], [-6.0, 4.57, 42.16], [-7.69, 4.82, 41.91], [-5.26, 3.08, 41.67], [-3.58, 3.29, 41.36], [-3.06, 0.56, 40.74], [-7.65, 2.12, 40.28], [-5.99, 2.55, 40.2], [-3.59, 2.29, 38.73], [-5.25, 2.69, 38.66], [-5.47, 4.23, 38.14], [-5.98, 1.52, 37.61], [-7.65, 1.77, 37.27], [-5.25, 0.03, 37.09], [-3.58, 0.28, 36.74], [-3.06, 3.0, 36.21], [-7.65, 4.54, 35.69], [-6.0, 4.97, 35.61], [-3.59, 4.69, 34.15], [-5.25, 5.12, 34.07], [-5.47, 1.22, 33.54], [-5.98, 3.95, 33.01], [-7.65, 4.19, 32.67], [-5.25, 2.46, 32.49], [-3.58, 2.71, 32.15], [-3.06, 5.43, 31.62], [-7.65, 1.53, 31.09], [-5.99, 1.96, 30.98], [-3.61, 1.58, 29.51], [-5.27, 1.99, 29.4], [-5.48, 3.48, 28.75], [-6.0, 0.78, 28.34], [-7.69, 1.05, 28.07], [-5.26, 4.74, 27.73], [-3.58, 5.04, 27.38], [-2.98, 2.36, 27.0], [-7.83, 3.8, 26.47], [-6.15, 4.22, 26.26]], "relaxed_positions_A": [[-13.46, 2.34, 7.69], [-15.38, 1.2, 7.09], [-15.37, 0.0, 9.14], [-13.45, 4.08, 9.22], [-13.45, 2.7, 11.15], [-15.37, 1.34, 11.11], [-15.37, 0.0, 13.05], [-13.45, 4.08, 13.05], [-13.45, 2.72, 14.97], [-15.37, 1.36, 14.97], [-15.37, 0.0, 16.89], [-13.45, 4.08, 16.89], [-13.45, 2.72, 18.81], [-15.37, 1.36, 18.81], [-15.38, 5.4, 20.83], [-13.43, 4.01, 20.82], [-13.39, 2.57, 22.76], [-15.38, 1.3, 22.86], [-15.37, 5.11, 24.66], [-13.21, 4.13, 24.5], [-9.61, 2.34, 7.69], [-11.53, 1.2, 7.09], [-11.53, 0.0, 9.14], [-9.61, 4.08, 9.22], [-9.61, 2.7, 11.15], [-11.53, 1.34, 11.11], [-11.53, 0.0, 13.05], [-9.61, 4.08, 13.05], [-9.61, 2.72, 14.97], [-11.53, 1.36, 14.97], [-11.53, 0.0, 16.89], [-9.61, 4.08, 16.89], [-9.61, 2.72, 18.81], [-11.53, 1.36, 18.81], [-11.54, 0.02, 20.79], [-9.62, 4.13, 20.71], [-9.55, 2.69, 22.54], [-11.37, 1.3, 22.84], [-11.03, 5.09, 24.61], [-8.95, 4.02, 24.45], [-5.77, 2.34, 7.69], [-7.69, 1.2, 7.09], [-7.69, 0.0, 9.14], [-5.77, 4.08, 9.22], [-5.76, 2.7, 11.15], [-7.69, 1.34, 11.11], [-7.69, 0.0, 13.05], [-5.76, 4.08, 13.05], [-5.76, 2.72, 14.97], [-7.69, 1.36, 14.97], [-7.69, 0.0, 16.89], [-5.76, 4.08, 16.89], [-5.76, 2.72, 18.81], [-7.69, 1.36, 18.81], [-7.65, 5.4, 20.62], [-5.75, 4.11, 20.7], [-5.62, 2.95, 22.74], [-7.55, 1.62, 22.29], [-7.41, 0.05, 23.8], [-5.54, 4.59, 24.66], [-1.93, 2.34, 7.69], [-3.85, 1.2, 7.09], [-3.84, 0.0, 9.14], [-1.92, 4.08, 9.22], [-1.92, 2.7, 11.15], [-3.84, 1.34, 11.11], [-3.84, 0.0, 13.05], [-1.92, 4.08, 13.05], [-1.92, 2.72, 14.97], [-3.84, 1.36, 14.97], [-3.84, 0.0, 16.89], [-1.92, 4.08, 16.89], [-1.92, 2.72, 18.81], [-3.84, 1.36, 18.81], [-3.85, 5.41, 20.64], [-1.93, 4.09, 20.7], [-2.07, 2.64, 22.53], [-3.98, 1.36, 22.45], [-3.82, 0.88, 24.77], [-2.63, 4.16, 24.22], [-17.3, 2.34, 7.69], [-0.01, 1.2, 7.09], [-0.0, 0.0, 9.14], [-17.29, 4.08, 9.22], [-17.29, 2.7, 11.15], [-0.0, 1.34, 11.11], [0.0, 0.0, 13.05], [-17.29, 4.08, 13.05], [-17.29, 2.72, 14.97], [0.0, 1.36, 14.97], [0.0, 0.0, 16.89], [-17.29, 4.08, 16.89], [-17.29, 2.72, 18.81], [0.0, 1.36, 18.81], [-19.23, 0.01, 20.81], [-17.32, 4.01, 20.81], [-17.41, 2.54, 22.72], [-0.18, 1.27, 22.84], [-0.52, 4.96, 24.61], [-17.55, 4.13, 24.42], [-8.36, 5.38, 43.33], [-9.84, 0.35, 42.87], [-10.39, 1.85, 42.76], [-10.77, 4.56, 42.18], [-12.46, 4.8, 41.93], [-10.03, 3.07, 41.68], [-8.35, 3.28, 41.37], [-7.83, 0.55, 40.76], [-12.43, 2.11, 40.3], [-10.76, 2.53, 40.22], [-8.36, 2.27, 38.75], [-10.02, 2.68, 38.67], [-10.24, 4.21, 38.16], [-10.76, 1.5, 37.62], [-12.42, 1.75, 37.28], [-10.03, 0.02, 37.11], [-8.36, 0.27, 36.76], [-7.84, 2.99, 36.23], [-12.43, 4.53, 35.71], [-10.77, 4.96, 35.63], [-8.37, 4.67, 34.16], [-10.02, 5.1, 34.09], [-10.24, 1.21, 33.56], [-10.76, 3.93, 33.03], [-12.42, 4.18, 32.69], [-10.03, 2.44, 32.51], [-8.36, 2.69, 32.17], [-7.84, 5.42, 31.64], [-12.42, 1.52, 31.13], [-10.76, 1.94, 31.04], [-8.36, 1.62, 29.54], [-10.03, 2.06, 29.48], [-10.28, 3.57, 28.92], [-10.78, 0.88, 28.46], [-12.45, 1.11, 28.15], [-10.12, 4.83, 27.87], [-8.42, 5.0, 27.52], [-7.96, 2.23, 26.97], [-12.55, 3.86, 26.63], [-10.97, 4.44, 26.46], [-13.16, 5.38, 43.33], [-14.64, 0.35, 42.87], [-15.19, 1.85, 42.76], [-15.57, 4.56, 42.18], [-17.26, 4.8, 41.93], [-14.83, 3.07, 41.68], [-13.16, 3.28, 41.37], [-12.64, 0.55, 40.76], [-17.23, 2.11, 40.3], [-15.57, 2.53, 40.22], [-13.16, 2.27, 38.75], [-14.82, 2.68, 38.67], [-15.05, 4.21, 38.16], [-15.56, 1.5, 37.62], [-17.23, 1.75, 37.28], [-14.83, 0.02, 37.11], [-13.16, 0.27, 36.76], [-12.64, 2.99, 36.23], [-17.23, 4.53, 35.71], [-15.57, 4.96, 35.63], [-13.17, 4.67, 34.16], [-14.83, 5.1, 34.09], [-15.05, 1.21, 33.56], [-15.56, 3.93, 33.03], [-17.23, 4.18, 32.69], [-14.83, 2.44, 32.51], [-13.16, 2.69, 32.17], [-12.64, 5.42, 31.64], [-17.23, 1.52, 31.13], [-15.57, 1.94, 31.06], [-13.17, 1.7, 29.6], [-14.83, 2.12, 29.53], [-15.12, 3.65, 29.02], [-15.55, 0.96, 28.49], [-17.21, 1.16, 28.14], [-14.87, 4.89, 27.98], [-13.2, 5.05, 27.7], [-12.73, 2.3, 27.05], [-17.16, 3.9, 26.59], [-15.56, 4.46, 26.49], [-17.96, 5.38, 43.33], [-0.23, 0.35, 42.87], [-0.78, 1.85, 42.76], [-1.16, 4.56, 42.18], [-2.85, 4.8, 41.93], [-0.42, 3.07, 41.68], [-17.96, 3.28, 41.37], [-17.44, 0.55, 40.76], [-2.82, 2.11, 40.3], [-1.16, 2.53, 40.22], [-17.97, 2.27, 38.75], [-0.41, 2.68, 38.67], [-0.64, 4.21, 38.16], [-1.15, 1.5, 37.62], [-2.82, 1.75, 37.28], [-0.42, 0.02, 37.11], [-17.96, 0.27, 36.76], [-17.44, 2.99, 36.23], [-2.82, 4.53, 35.71], [-1.16, 4.96, 35.63], [-17.97, 4.67, 34.16], [-0.42, 5.1, 34.09], [-0.64, 1.21, 33.56], [-1.15, 3.93, 33.03], [-2.82, 4.18, 32.69], [-0.42, 2.44, 32.51], [-17.96, 2.69, 32.17], [-17.44, 5.42, 31.64], [-2.83, 1.51, 31.1], [-1.18, 1.95, 31.05], [-17.97, 1.67, 29.6], [-0.42, 2.09, 29.51], [-0.63, 3.63, 29.02], [-1.13, 0.89, 28.49], [-2.79, 1.1, 28.06], [-0.34, 4.87, 27.98], [-17.88, 5.08, 27.67], [-17.44, 2.37, 27.06], [-2.56, 3.89, 26.45], [-0.96, 4.45, 26.49], [-3.55, 5.38, 43.33], [-5.04, 0.35, 42.87], [-5.59, 1.85, 42.76], [-5.97, 4.56, 42.18], [-7.66, 4.8, 41.93], [-5.23, 3.07, 41.68], [-3.55, 3.28, 41.37], [-3.03, 0.55, 40.76], [-7.62, 2.11, 40.3], [-5.96, 2.53, 40.22], [-3.56, 2.27, 38.75], [-5.22, 2.68, 38.67], [-5.44, 4.21, 38.16], [-5.95, 1.5, 37.62], [-7.62, 1.75, 37.28], [-5.22, 0.02, 37.11], [-3.55, 0.27, 36.76], [-3.03, 2.99, 36.23], [-7.62, 4.53, 35.71], [-5.97, 4.96, 35.63], [-3.56, 4.67, 34.16], [-5.22, 5.1, 34.09], [-5.44, 1.21, 33.56], [-5.95, 3.93, 33.03], [-7.62, 4.18, 32.69], [-5.22, 2.44, 32.51], [-3.55, 2.69, 32.17], [-3.03, 5.42, 31.64], [-7.62, 1.51, 31.1], [-5.96, 1.95, 31.0], [-3.58, 1.58, 29.54], [-5.23, 1.99, 29.42], [-5.46, 3.49, 28.77], [-5.97, 0.78, 28.35], [-7.65, 1.04, 28.07], [-5.21, 4.74, 27.74], [-3.53, 5.05, 27.42], [-2.9, 2.41, 27.08], [-7.78, 3.78, 26.48], [-6.09, 4.19, 26.28]], "largest_force_eV_per_A": 0.044}, "run_times": ["structure search with the learned potential PET-MAD and D3 (260 atoms): 808 s on 16 vCPUs (AMD EPYC).", "r²SCAN+rVV10 potentials and edges of a bulk crystal in our DFT code, 2 runs (2 to 10 atoms): 3 to 12 s each on 16 vCPUs (AMD EPYC).", "HSE06 band edges of a bulk crystal in our DFT code, 2 runs (2 to 10 atoms): 7 to 8 s each on 16 vCPUs (AMD EPYC, Intel Xeon).", "r²SCAN+rVV10 relaxation of a slab in our DFT code, 3 runs (100 to 260 atoms): 73 to 2,664 s each on 16 vCPUs (AMD EPYC).", "r²SCAN+rVV10 single point of a slab in our DFT code, 3 runs (100 to 260 atoms): 64 to 261 s each on 16 vCPUs (AMD EPYC)."]}